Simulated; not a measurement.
{"property": "how strain changes a point defect's energies", "host": "4H-SiC", "formula": "SiC", "defect": "Cl on a site of C", "symbol": "Cl_C", "method": "Plane-wave PAW DFT, in a supercell of 400 sites with one k-point at Γ, Gaussian smearing of 0.01 eV and no symmetry, at 0 K and without vibrations, dispersion or spin–orbit coupling. Each charge starts from its own lowest site, structure and spin, which a search of many sites, rebonded shapes and random moves had found in r²SCAN and HSE06, without strain and with an older build. HSE06 relaxed the atoms to 0.005 eV/Å without strain, and to 0.01 at each strain of the series. DD-r²SCAN and r²SCAN each moved the atoms again, without strain. Each method has its own lattice and elastic constants, and its cutoff's middle is 390 eV in HSE06, 450 eV in DD-r²SCAN and 450 eV in r²SCAN. DD-r²SCAN is a dielectric-dependent global hybrid on r²SCAN, whose 15.1% of exact exchange is the inverse of r²SCAN's optical permittivity. G₀W₀ gives only the slope of the host's gap, on r²SCAN's orbitals and lattice and among 6×6×2 k-points. Each relaxed cell was searched for lower electronic states, with an open shell's net spin held. A strained one starts from the unstrained structure and magnetic order, so another form may come lower under strain. Dipoles come from the stress less the perfect supercell's, averaged over the defect's own symmetry. Charged formation energies have Kumagai and Oba's correction, with r²SCAN's static permittivity and its slope in the strain. Their dipoles take the band edge's own slope, in place of the program's estimated offset.", "known_error": "Against measurements, and as a share of their mean size, HSE06 missed the volumes of 12 dopants in Si, Ge, GaAs and diamond by 20% on average, the pressure shifts of 16 levels in Si, Ge, GaAs and InP by 19%, and the traceless dipoles of 6 defects in Si and diamond by 26%, with every clear sign right. Most of those levels' shifts are largely the band's own. No other host was checked, and so no oxide or nitride.", "definitions": "Strain and stress are positive in tension. The conventional cell's a lies along x and its b in the plane of x and y, and tensors are listed as xx, yy, zz, yz, xz and xy. The elastic dipole is minus the formation energy's slope in the strain, with the atoms' chemical potentials fixed. The relaxation volume is that energy's slope in the pressure, where 1 Å³ is 6.24 meV/GPa. It's the crystal's change of volume at a fixed number of sites. An atom's listed neighbours are only its nearest, and may leave out bonds that are over about a tenth longer. A charged defect's values depend on where its electrons go, and have the Fermi level tied to the valence band's top unless they name the conduction band. Where a strain splits either edge, dipoles and slopes take its mean, while the series takes the highest valence state and the lowest conduction one. Under biaxial strain the crystal is a film on the named plane with a free face, and under uniaxial stress a bar along the named direction with free sides, both by linear elasticity. Slopes are for the printed orientation under each equivalent plane or direction. The series takes at each sign the one that lowers the energy most, as if the defect could turn. Each charge is oriented and turned by itself, so the difference of two charges' printed slopes needn't be a level's. The values hold only for the printed form and its copies under the host's symmetry. Any form on an unlike site or along an unlike bond (basal instead of along c, or the reverse) wasn't strained, though it can lie close in energy and have slopes of the other sign.", "notes": ["At the charge +1: Another spin lay close in the search, so the spin is uncertain.", "By the search it can also take the charge -1 and 0, at which it wasn't strained."], "host_crystal": {"space_group": "P6_3mc", "a_b_c_Å": {"HSE06": [3.073, 3.073, 10.056], "DD-r²SCAN": [3.069, 3.069, 10.048], "r²SCAN": [3.078, 3.078, 10.077]}, "volume_per_atom_Å3": {"HSE06": 10.28, "DD-r²SCAN": 10.25, "r²SCAN": 10.33}, "bulk_modulus_GPa": {"HSE06": 233, "DD-r²SCAN": 235, "r²SCAN": 227}, "elastic_constants_in_HSE06_GPa": {"C11": 528, "C12": 115, "C13": 58, "C33": 577, "C44": 171, "C66": 207}, "band_gap_eV": {"HSE06": 3.15, "DD-r²SCAN": 3.51, "r²SCAN": 2.61}, "gap_under_pressure_meV_per_GPa": {"HSE06": 2.4, "DD-r²SCAN": 3.0, "r²SCAN": 2.2, "G₀W₀": 4.4}, "dipole_to_add_per_unit_charge_for_the_conduction_band_in_HSE06_eV": [-2.6, -2.6, 6.7, 0.0, 0.0, 0.0]}, "states": [{"charge": 3, "net_spin_μB": 0, "structure_in_HSE06": {"point_group_within_0.1_Å": "3m", "in_words": "One Cl has 4 Si at 2.28 to 2.40 Å, and lies on a site of C, which in the perfect crystal has 4 neighbours at a mean 1.88 Å. The host's other largest moves are Si by 0.58 Å, Si by 0.38 Å, Si by 0.38 Å and Si by 0.38 Å.", "nearest_atoms_Å": ["Cl 0.00 0.00 0.00", "Si 1.84 1.06 0.81", "Si -1.84 1.06 0.81", "Si 0.00 -2.13 0.81", "Si 0.00 0.00 -2.40"]}, "Bader_charges_and_volumes_in_HSE06": "Cl -0.92 e and 18.3 Å³; the perfect host's C -2.87 e and 16.3 Å³; the perfect host's Si +2.87 e and 4.3 Å³", "elastic_dipole_eV": {"HSE06": [19.4, 19.4, 5.0, 0.0, 0.0, 0.0], "DD-r²SCAN": [19.7, 19.7, 4.7, 0.0, 0.0, 0.0], "r²SCAN": [19.9, 19.9, 5.0, 0.0, 0.0, 0.0]}, "relaxation_volume_Å3": {"HSE06": 10.0, "DD-r²SCAN": 10.0, "r²SCAN": 10.5}, "relaxation_volume_with_the_Fermi_level_at_the_conduction_band_Å3": {"HSE06": 11.2, "DD-r²SCAN": 11.4, "r²SCAN": 11.6}, "slopes_of_the_formation_energy": {"meV_per_%_of_biaxial_strain": {"(0 0 1)": {"HSE06": -379, "DD-r²SCAN": -385, "r²SCAN": -389}}, "meV_per_%_of_strain_under_uniaxial_stress": {"[1 0 0], [1 1 0], [0 1 0]": {"HSE06": -150, "DD-r²SCAN": -154, "r²SCAN": -156}}}}, {"charge": 2, "net_spin_μB": 1, "structure_in_HSE06": {"point_group_within_0.04_Å": "m", "in_words": "One Cl has 3 Si at 2.26 Å and 1 Si at 2.50 Å, and lies on a site of C, which in the perfect crystal has 4 neighbours at a mean 1.88 Å. The host's other largest moves are Si by 0.63 Å, Si by 0.38 Å, Si by 0.38 Å and Si by 0.37 Å. The largest moments, in μB, are 0.25 on Si.", "nearest_atoms_Å": ["Cl 0.00 0.00 0.00", "Si 1.84 -1.07 0.75", "Si -1.84 -1.07 0.75", "Si 0.00 0.00 -2.26", "Si 0.00 2.36 0.84"]}, "Bader_charges_and_volumes_in_HSE06": "Cl -0.91 e and 18.4 Å³", "elastic_dipole_eV": {"HSE06": [18.5, 20.7, 9.3, 0.4, 0.0, 0.0], "DD-r²SCAN": [18.6, 20.8, 9.5, 0.4, 0.0, 0.0], "r²SCAN": [18.7, 20.9, 9.2, 0.3, 0.0, 0.0]}, "relaxation_volume_Å3": {"HSE06": 11.1, "DD-r²SCAN": 11.1, "r²SCAN": 11.5}, "relaxation_volume_with_the_Fermi_level_at_the_conduction_band_Å3": {"HSE06": 11.8, "DD-r²SCAN": 12.1, "r²SCAN": 12.2}, "slopes_of_the_formation_energy": {"meV_per_%_of_biaxial_strain": {"(0 0 1)": {"HSE06": -373, "DD-r²SCAN": -377, "r²SCAN": -380}}, "meV_per_%_of_strain_under_uniaxial_stress": {"[1 0 0]": {"HSE06": -134, "DD-r²SCAN": -137, "r²SCAN": -139}, "[1 1 0], [0 1 0]": {"HSE06": -154, "DD-r²SCAN": -157, "r²SCAN": -159}}}}, {"charge": 1, "net_spin_μB": 0, "structure_in_HSE06": {"point_group_within_0.1_Å": "m", "in_words": "One Cl has 3 Si at 2.25 to 2.26 Å and 1 Si at 2.60 Å, and lies on a site of C, which in the perfect crystal has 4 neighbours at a mean 1.88 Å. The host's other largest moves are Si by 0.74 Å, Si by 0.38 Å, Si by 0.38 Å and Si by 0.35 Å.", "nearest_atoms_Å": ["Cl 0.00 0.00 0.00", "Si 0.00 -0.01 -2.25", "Si 1.84 -1.08 0.74", "Si -1.84 -1.08 0.74", "Si 0.00 2.46 0.87"]}, "Bader_charges_and_volumes_in_HSE06": "Cl -0.91 e and 18.4 Å³", "elastic_dipole_eV": {"HSE06": [17.5, 21.9, 11.7, 0.8, 0.0, 0.0], "DD-r²SCAN": [17.5, 22.2, 12.2, 0.9, 0.0, 0.0], "r²SCAN": [17.7, 22.0, 11.5, 0.7, 0.0, 0.0]}, "relaxation_volume_Å3": {"HSE06": 11.7, "DD-r²SCAN": 11.8, "r²SCAN": 12.0}, "relaxation_volume_with_the_Fermi_level_at_the_conduction_band_Å3": {"HSE06": 12.1, "DD-r²SCAN": 12.2, "r²SCAN": 12.4}, "slopes_of_the_formation_energy": {"meV_per_%_of_biaxial_strain": {"(0 0 1)": {"HSE06": -371, "DD-r²SCAN": -375, "r²SCAN": -377}}, "meV_per_%_of_strain_under_uniaxial_stress": {"[1 0 0]": {"HSE06": -120, "DD-r²SCAN": -122, "r²SCAN": -125}, "[1 1 0], [0 1 0]": {"HSE06": -160, "DD-r²SCAN": -163, "r²SCAN": -163}}}}], "levels": [{"transition": "(+3/+2)", "notes": ["These charges' lowest forms are different centres, on unlike sites. So this level and its shifts hold only if the defect can move from one to the other."], "above_the_valence_band_eV": {"HSE06": 1.78, "DD-r²SCAN": 1.87, "r²SCAN": 1.27}, "growth_of_its_distance_from_the_valence_band_meV_per_GPa": {"HSE06": 7, "DD-r²SCAN": 7, "r²SCAN": 6}, "growth_of_its_distance_from_the_conduction_band_meV_per_GPa": {"HSE06": -4, "DD-r²SCAN": -4, "r²SCAN": -4}}, {"transition": "(+2/+1)", "above_the_valence_band_eV": {"HSE06": 2.15, "DD-r²SCAN": 2.34, "r²SCAN": 1.71}, "growth_of_its_distance_from_the_valence_band_meV_per_GPa": {"HSE06": 4, "DD-r²SCAN": 4, "r²SCAN": 4}, "growth_of_its_distance_from_the_conduction_band_meV_per_GPa": {"HSE06": -2, "DD-r²SCAN": -1, "r²SCAN": -1}}], "agreement_of_the_methods": "Each of the defect's volumes and slopes has 3 methods. Of the 17 that aren't close to zero, they agree on every sign, and their range is a median 3% of the largest size. They agree on the order of the charges' volumes.", "series_in_HSE06": {"hydrostatic_pressure": {"volume_change_%": [-1.5, 0.0, 1.5], "pressure_GPa": [3.6, 0.0, -3.38], "band_gap_eV": [3.154, 3.146, 3.137], "charge_+3": {"change_in_formation_energy_meV": [218, 0, -218], "the_same_at_the_conduction_band_meV": [242, 0, -245], "mean_distance_from_Cl_to_its_4_nearest_Si_Å": [2.299, 2.311, 2.323]}, "charge_+2": {"change_in_formation_energy_meV": [244, 0, -241], "the_same_at_the_conduction_band_meV": [260, 0, -258], "mean_distance_from_Cl_to_its_4_nearest_Si_Å": [2.307, 2.321, 2.335]}, "charge_+1": {"change_in_formation_energy_meV": [257, 0, -254], "the_same_at_the_conduction_band_meV": [265, 0, -263], "mean_distance_from_Cl_to_its_3_nearest_Si_Å": [2.242, 2.254, 2.265]}, "(+3/+2)_between_different_centres_above_the_valence_band_eV": [1.806, 1.78, 1.758], "(+2/+1)_above_the_valence_band_eV": [2.16, 2.147, 2.134]}, "biaxial_strain_on_(0 0 1)": {"strain_%": [-2.0, -1.0, 0.0, 1.0, 2.0], "stress_GPa": [-13.71, -6.58, 0.0, 6.06, 11.62], "volume_change_per_unit_strain": 1.8, "band_gap_eV": [2.986, 3.073, 3.146, 3.145, 3.042], "rise_of_the_valence_top_beyond_its_mean_slope_meV": [14, 3, 0, 62, 158], "charge_+3": {"change_in_formation_energy_meV": [805, 391, 0, -195, -290], "the_same_at_the_conduction_band_meV": [326, 172, 0, -198, -601], "mean_distance_from_Cl_to_its_4_nearest_Si_Å": [2.278, 2.295, 2.311, 2.328, 2.346]}, "charge_+2": {"change_in_formation_energy_meV": [761, 377, 0, -253, -444], "the_same_at_the_conduction_band_meV": [441, 231, 0, -255, -652], "mean_distance_from_Cl_to_its_4_nearest_Si_Å": [2.288, 2.305, 2.321, 2.338, 2.354]}, "charge_+1": {"change_in_formation_energy_meV": [726, 367, 0, -316, -611], "the_same_at_the_conduction_band_meV": [566, 294, 0, -317, -715], "mean_distance_from_Cl_to_its_3_nearest_Si_Å": [2.227, 2.24, 2.254, 2.267, 2.281]}, "(+3/+2)_between_different_centres_above_the_valence_band_eV": [1.736, 1.766, 1.78, 1.723, 1.625], "(+2/+1)_above_the_valence_band_eV": [2.112, 2.137, 2.147, 2.084, 1.981]}, "uniaxial_stress_along_[1 0 0]_unless_another_is_named": {"strain_%": [-1.0, 0.0, 1.0], "stress_GPa": [-5.12, 0.0, 4.87], "volume_change_per_unit_strain": 0.71, "band_gap_eV": [3.04, 3.146, 3.068], "rise_of_the_valence_top_beyond_its_mean_slope_meV": [55, 0, 50], "charge_+3": {"change_in_formation_energy_meV": [312, 0, -6], "the_same_at_the_conduction_band_meV": [-6, 0, -240], "mean_distance_from_Cl_to_its_4_nearest_Si_Å": [2.305, 2.311, 2.318]}, "charge_+2": {"direction": ["[1 0 0]", null, "[1 1 0]"], "change_in_formation_energy_meV": [240, 0, -61], "the_same_at_the_conduction_band_meV": [28, 0, -217], "mean_distance_from_Cl_to_its_4_nearest_Si_Å": [2.315, 2.321, 2.328]}, "charge_+1": {"direction": ["[1 0 0]", null, "[1 1 0]"], "change_in_formation_energy_meV": [169, 0, -119], "the_same_at_the_conduction_band_meV": [63, 0, -197], "mean_distance_from_Cl_to_its_3_nearest_Si_Å": [2.246, 2.254, 2.258]}, "(+3/+2)_between_different_centres_above_the_valence_band_eV": [1.709, 1.78, 1.725], "(+2/+1)_above_the_valence_band_eV": [2.076, 2.147, 2.089]}}, "run_times": ["HSE06 relaxation and search for lower states of the perfect supercell, in the DFT code (400 atoms): 36 s on one H200.", "HSE06 relaxation and search for lower states, in the DFT code, 3 runs (400 atoms): 34 to 47 s each on one H200.", "HSE06 relaxations and searches for lower states under strain of the perfect supercell, in the DFT code, 3 runs (400 atoms): 63 to 113 s each on one H200.", "HSE06 relaxations and searches for lower states under strain, in the DFT code, 3 runs (400 atoms): 178 to 256 s each on one H200.", "HSE06 relaxations and searches for lower states under strain of the perfect supercell, in the DFT code (400 atoms): 61 s on one H100.", "DD-r²SCAN relaxation and search for lower states of the perfect supercell, in the DFT code (400 atoms): 45 s on one H100.", "DD-r²SCAN relaxation and search for lower states, in the DFT code, 3 runs (400 atoms): 46 to 61 s each on one H200.", "r²SCAN relaxation and search for lower states of the perfect supercell, in the DFT code (400 atoms): 122 s on 16 vCPUs (AMD EPYC).", "r²SCAN relaxation and search for lower states, in the DFT code, 3 runs (400 atoms): 212 to 307 s each on 16 vCPUs (AMD EPYC, Intel Xeon)."]}